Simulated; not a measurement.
{"formula": "AgAsO4", "space_group": "C2/c", "property": "elastic stiffness", "method": {"name": "r²SCAN, from the stresses under strains of about 1% with the atoms relaxed, at 0 K", "program": "dft", "known_error": "In our tests of r²SCAN on semiconductors and insulators without moments, the bulk modulus was typically 6% from the measured one (167 crystals), and the shear modulus 4%, mostly too high (57)."}, "notes": ["The constants are the independent ones, in Voigt's notation, with x along a and y in the plane of a and b.", "The first three moduli are a polycrystal's, as Hill's means of Reuss's and Voigt's bounds, and they give the sound speeds and the Debye temperature. The hydrostatic bulk modulus is a single crystal's, in the limit of zero pressure. The minimum conductivity is Cahill's estimate of what vibrations alone would carry in the same solid fully disordered, at high temperature, and isn't the crystal's.", "An elastically stable crystal can still have unstable vibrations.", "The remaining notes are on the crystal's structure and ground state.", "In our tests on oxides and fluorides of Cu or Ag that is beyond divalent, the gap in r²SCAN was typically 45 to 65% narrower than HSE06's, which may itself be too wide."], "caution": "Some of these results are doubtful; see the notes after them.", "structure": {"cell": {"a": 8.076, "b": 5.848, "c": 7.663, "beta": 96.52}, "sites": [["Ag", "4c", 0.25, 0.25, 0], ["As", "4e", 0, 0.0721, 0.25], ["O", "8f", 0.0197, 0.2355, 0.0696], ["O", "8f", 0.1817, 0.0764, 0.7803]], "relaxed_in": "r²SCAN", "starting_structure": "a guess, made by putting other elements into another crystal's structure, and relaxing or resizing it with learned potentials"}, "values": {"bulk_modulus_GPa": 28.3, "shear_modulus_GPa": 17.4, "young_modulus_GPa": 43.2, "poisson_ratio": 0.25, "elastically_stable": true, "elastic_constants_GPa": {"C11": 74.0, "C12": 18.0, "C13": 27.9, "C22": 26.9, "C23": 20.1, "C33": 58.0, "C44": 15.2, "C55": 42.6, "C66": 24.3, "C15": -17.6, "C25": 10.4, "C35": -13.4, "C46": 4.3}, "density_g_per_cm3": 4.56, "hydrostatic_bulk_modulus_GPa": 24.2, "bulk_modulus_bounds_GPa": [24.2, 32.3], "shear_modulus_bounds_GPa": [12.1, 22.6], "universal_anisotropy_index": 4.7, "bulk_over_shear_modulus": 1.63, "young_moduli_along_x_y_z_GPa": [46.3, 11.5, 31.3], "linear_compressibilities_along_x_y_z_per_TPa": [1.8, 38.2, 1.24], "longitudinal_sound_speed_km_per_s": 3.36, "transverse_sound_speed_km_per_s": 1.95, "mean_sound_speed_km_per_s": 2.16, "debye_temperature_K": 261, "minimum_lattice_thermal_conductivity_W_per_m_K": 0.66}, "ground_state": {"method": "r²SCAN", "program": "dft", "energy_above_hull_meV_per_atom": 75, "magnetic_order": "none"}, "notes_on_the_results": {"notes": ["The crystal is so anisotropic that its polycrystal's shear modulus, and what follows from that, is only a rough guide."]}, "run_times": {"this_property": ["r²SCAN relaxation in a fixed cell for the elastic constants, 9 runs (12 atoms, 100 k-points): from 9 s (2 steps) to 21 s (5 steps) on 16 vCPUs (Intel Xeon), summing to 2.3 min."]}}